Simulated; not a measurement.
{"formula": "TaNi6Al", "space_group": "P4/mmm", "property": "plasma frequency and Fermi velocity", "method": {"name": "r²SCAN", "program": "The DFT code and BoltzTraP2 26.3.1", "known_error": "In our tests on 28 metals, its plasma frequencies missed the measured ones by 13% in the median and were mostly too high, most of all in the magnets Fe and FeSn, at 1.7 and 2.6 times the measured."}, "notes": ["BoltzTraP2 interpolated the bands from 216 irreducible k-points. The sums over the Fermi surface are at 300 K, without spin–orbit coupling. The plasma frequency is Drude's, unscreened. All electrons are taken to have one mean free path λ, which isn't calculated. Correlations that make electrons heavier are left out."], "values": {"plasma_frequency_eV": 2.27, "rms_fermi_velocity_1e5_m_per_s": 4.27, "resistivity_times_mean_free_path_1e-16_ohm_m2": 44.4, "lowest_plasma_frequency_eV": 2.08, "highest_plasma_frequency_eV": 2.35, "resistivity_times_mean_free_path_along_best_axis_1e-16_ohm_m2": 41.2, "resistivity_times_mean_free_path_along_worst_axis_1e-16_ohm_m2": 52.3}, "structure": {"cell": {"a": 3.594, "c": 7.097}, "sites": [["Ta", "1a", 0, 0, 0], ["Ni", "1c", 0.5, 0.5, 0], ["Ni", "1d", 0.5, 0.5, 0.5], ["Ni", "4i", 0, 0.5, 0.2542], ["Al", "1b", 0, 0, 0.5]], "relaxed_in": "r²SCAN", "starting_structure": "a guess, made by putting other elements into another crystal's structure, and relaxing or resizing it with learned potentials"}, "ground_state": {"method": "r²SCAN", "program": "dft", "energy_above_hull_meV_per_atom": 0, "magnetic_order": "none"}, "notes_on_the_results": {"notes": ["The plasma frequency is 2.35 eV in the ab plane and 2.08 along c, with a root mean square of 2.27. On their own k-mesh, these sums have 0.12 states per eV and atom at the Fermi level.", "The resistivity times λ is 41.2 × 10⁻¹⁶ Ω m² in the ab plane and 52.3 along c, with a harmonic mean of 44.4."]}, "run_times": {"this_property": ["r²SCAN single point with band energies, 2 runs (8 atoms, 486 k-points): 13 s (bands at 90 k-points) and 22 s (bands at 216 k-points) on 4 vCPUs (AMD EPYC).", "r²SCAN single point with band energies (8 atoms, 486 k-points, bands at 320 k-points): 9 s on 16 vCPUs (AMD EPYC).", "BoltzTraP2, band interpolation and Boltzmann transport, 2 runs (8 atoms, 7 bands): 4 s (90 irreducible k-points) and 4 s (216 irreducible k-points) on 4 vCPUs (AMD EPYC).", "Together these used 5.3 vCPU-minutes."]}}